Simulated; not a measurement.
{"material": "R-3m CdCN₂(01-12) on P4/nmm LaSF(001)", "family": "junctions of semiconductors and insulators", "design": {"substrate": "LaSF", "film": "CdCN2", "fit": 1}, "method": "One abrupt interface between two stoichiometric slabs in vacuum, at 0 K, with the film strained to the substrate. Indices are on the axes of each space group's standard setting. Each crystal was relaxed beforehand in r²SCAN+rVV10 in VASP. The learned potential PET-MAD ranked its faces and endings, and with D3 chose the arrangement, and but for magnetic metals and some other magnets set the film's thinning and inner displacements and each slab's far face, which DFT holds as they are. r²SCAN+rVV10 in our DFT code (PAW, 480 eV, dipole correction) relaxed up to 6 Å on each side of the interface, and the same atoms of each slab alone, for up to three pairs of endings. The values are those of the pair with the highest work of separation less the cost of its two cuts, which is the potential's less what the bare slabs gain in DFT. Band edges are those of the unstrained bulk crystals in HSE06, plus any spin–orbit shift from r²SCAN in VASP, lined up by the atoms' potentials in each slab's middle, and followed to the interface along any field there.", "check_against_measurements": {"summary": "The valence offsets were compared with published measurements on 103 pairs, whatever face was measured, and the conduction offsets on 40, many of them derived from measured gaps. They were 0.91 and 0.93 eV off (root mean square). Half of the valence offsets were within 0.38 eV, but 19 missed by over 1 eV, and the worst by 3.9 eV. Sorted afterwards, those with a face that is said to be made neutral by a partly filled plane, or with a warning of a field, did no better than predicting no change, and those with a gap of over 6 eV were about 1.2 eV off. The work and the dipole are unchecked. About a fifth of the library was added after this comparison: most of its magnets, ordered alloys and semimetals, every crystal of over 24 atoms, and those with Pr, Nd or a noble gas.", "properties": {"valence offset": {"bar": "missed, with a mean error in a change of 0.92 eV, against a bar of 0.35 and 1.76 for predicting no change", "least_change_taken_as_resolved": "0.95 eV"}, "conduction offset": {"bar": "missed, with a mean error in a change of 0.70 eV, against a bar of 0.35 and 1.42 for predicting no change", "least_change_taken_as_resolved": "0.95 eV"}}}, "known_limit": "Our DFT code often warns that a k-mesh, which is shifted off Γ, lacks the crystal's symmetry. For 107 bulk crystals with that warning, the HSE06 gaps were within 0.1 eV of VASP's. Its effect on the slabs is untested.", "warnings": ["Nothing tests how far the two crystals would react in time, or whether this interface could be grown. Other faces, endings or oxygen contents can give very different values."], "caution": "Some of these results are doubtful; see the notes after them.", "substrate": {"formula": "LaSF", "space_group": "P4/nmm", "lattice_lengths_A": [4.039, 4.039, 6.932], "face": "(001)", "cells_in_the_ending": 1, "outer_planes_before_relaxing": "S, La at 0.8 Å, F₂ at 2.4 Å", "on_the_relaxed_bare_face": "each element's outermost atom lies at a depth of 0.0 Å for S, 0.9 Å for La and 2.5 Å for F", "hse06_gap_eV": 2.35, "r2scan_rvv10_gap_without_spin_orbit_coupling_eV": 1.82, "spin_orbit_coupling_included": true, "bare_ionisation_energy_eV": 7.01, "bare_electron_affinity_eV": 4.66}, "film": {"formula": "CdCN2", "space_group": "R-3m", "lattice_lengths_A": [3.533, 3.533, 14.586], "face": "(01-12)", "cells_in_the_ending": 1, "outer_planes_before_relaxing": "N, CdC at 0.5 Å, N at 1.0 Å, N at 2.8 Å", "on_the_relaxed_bare_face": "each element's outermost atom lies at a depth of 0.0 Å for N, 0.2 Å for C and 0.3 Å for Cd", "note": "The lattice lengths are the unstrained crystal's, and the bare levels the strained film's.", "hse06_gap_eV": 3.6, "r2scan_rvv10_gap_without_spin_orbit_coupling_eV": 2.73, "spin_orbit_coupling_included": true, "bare_ionisation_energy_eV": 5.58, "bare_electron_affinity_eV": 1.98}, "fit": "5 cells of CdCN₂(01-12) on 6 of LaSF(001), with [4-3-11] along [120], in 97.9 Å² and 248 atoms; the film is strained by +2.8% and +2.2% in the plane and −2.8% along its normal", "values": {"valence_offset_eV": 0.73, "conduction_offset_eV": 1.97, "work_of_separation_J_per_m2": 0.6, "shortest_distance_across_A": 2.52, "interface_dipole_eV": -0.7, "alignment": "staggered (type II), with the lower conduction edge in LaSF and the higher valence edge in CdCN₂"}, "standard_errors": {}, "definitions": {"valence_offset_eV": "The film's valence edge less the substrate's.", "conduction_offset_eV": "The film's conduction edge less the substrate's.", "work_of_separation_J_per_m2": "The energy to part the interface into two relaxed slabs, with the film still strained.", "shortest_distance_across_A": "The shortest distance between an atom of the substrate and one of the film.", "interface_dipole_eV": "How far joining raises the film's levels against the substrate's, from where a common vacuum level puts them."}, "search": ["the learned potential PET-MAD, with D3's dispersion, relaxed 32 placings, and has a work of separation of 0.54 J/m² for this one", "LaSF ends, before relaxing and in one cell of its face, in S, La at 0.8 Å, F₂ at 2.4 Å", "CdCN₂ ends, before relaxing and in one cell of its face, in N, CdC at 0.5 Å, N at 1.0 Å, N at 2.8 Å"], "other_endings": [], "bonding": "shortest distance across 2.52 Å (N–La, the film's atom first); contacts within 1.17 times their covalent radii and 0.7 Å of both atoms' shortest: N–La 3.1 per nm² at 2.52–2.70 Å, Cd–S 4.1 per nm² at 2.62–2.87 Å, Cd–La 1.0 per nm² at 3.95 Å", "structure": {"cell_A": [[4.039, 8.077, 0.0], [-8.077, 8.077, 0.0], [0.0, 0.0, 51.2]], "symbols": "S La F F La S S La F F La S S La F F La S S La F F La S S La F F La S S La F F La S S La F F La S S La F F La S S La F F La S S La F F La S S La F F La S S La F F La S S La F F La S S La F F La S S La F F La S S La F F La S S La F F La S S La F F La S N Cd C N N Cd C N N Cd C N N Cd C N N Cd C N N Cd C N N Cd C N N Cd C N N Cd C N N Cd C N N Cd C N N Cd C N N Cd C N N Cd C N N Cd C N N Cd C N N Cd C N N Cd C N N Cd C N N Cd C N N Cd C N N Cd C N N Cd C N N Cd C N N Cd C N N Cd C N N Cd C N N Cd C N N Cd C N N Cd C N N Cd C N N Cd C N N Cd C N N Cd C N N Cd C N", "substrate_atoms": 108, "positions_from_the_learned_potential_A": [[-2.02, 4.04, 6.56], [-4.03, 6.05, 7.45], [-4.03, 4.03, 9.07], [-2.02, 6.05, 9.07], [-2.02, 4.04, 10.67], [-4.04, 6.06, 11.5], [-2.02, 4.04, 13.6], [-4.04, 6.06, 14.42], [-4.04, 4.04, 16.02], [-2.02, 6.06, 16.02], [-2.02, 4.04, 17.61], [-4.04, 6.06, 18.43], [-2.02, 4.04, 20.53], [-4.02, 6.09, 21.36], [-4.02, 4.07, 22.91], [-1.99, 6.04, 23.01], [-2.05, 3.98, 24.49], [-3.93, 5.87, 25.55], [-2.02, 8.08, 6.56], [-4.03, 10.09, 7.45], [-4.03, 8.07, 9.07], [-2.02, 10.09, 9.07], [-2.02, 8.08, 10.67], [-4.04, 10.1, 11.5], [-2.02, 8.08, 13.6], [-4.04, 10.1, 14.42], [-4.04, 8.08, 16.02], [-2.02, 10.1, 16.02], [-2.02, 8.08, 17.61], [-4.04, 10.1, 18.43], [-2.02, 8.08, 20.53], [-4.06, 10.08, 21.39], [-4.02, 8.04, 23.07], [-2.06, 10.09, 22.93], [-1.96, 8.06, 24.72], [-3.96, 10.14, 25.44], [-2.02, 12.12, 6.56], [-4.03, 14.13, 7.45], [-4.03, 12.11, 9.07], [-2.02, 14.13, 9.07], [-2.02, 12.11, 10.67], [-4.04, 14.14, 11.5], [-2.02, 12.12, 13.6], [-4.04, 14.14, 14.42], [-4.04, 12.12, 16.02], [-6.06, 6.06, 16.02], [-2.02, 12.12, 17.61], [-4.04, 14.14, 18.43], [-2.02, 12.12, 20.53], [-4.03, 14.13, 21.38], [-4.04, 12.08, 22.94], [-5.97, 6.07, 22.97], [-2.03, 12.12, 24.43], [-4.04, 14.2, 25.22], [-6.06, 8.08, 6.56], [0.0, 2.01, 7.45], [-8.07, 8.07, 9.07], [-6.06, 10.09, 9.07], [-6.06, 8.08, 10.67], [0.0, 2.02, 11.5], [-6.06, 8.08, 13.6], [0.0, 2.02, 14.42], [0.0, 0.0, 16.02], [-6.06, 10.1, 16.02], [-6.06, 8.08, 17.61], [0.0, 2.02, 18.43], [-6.06, 8.08, 20.53], [0.03, 2.02, 21.35], [0.01, 0.05, 22.9], [-6.07, 10.09, 23.05], [-6.05, 8.09, 24.71], [-0.17, 1.9, 25.49], [-6.06, 12.12, 6.56], [0.0, 6.05, 7.45], [0.01, 4.03, 9.07], [2.02, 6.05, 9.07], [-6.06, 12.11, 10.67], [0.0, 6.06, 11.5], [2.02, 4.04, 13.6], [0.0, 6.06, 14.42], [0.0, 4.04, 16.02], [2.02, 6.06, 16.02], [2.02, 4.04, 17.61], [0.0, 6.06, 18.43], [2.02, 4.04, 20.53], [-0.0, 6.04, 21.36], [0.0, 4.01, 23.04], [1.99, 6.04, 22.9], [2.01, 4.04, 24.74], [0.12, 6.14, 25.44], [2.02, 8.08, 6.56], [0.0, 10.09, 7.45], [0.01, 8.07, 9.07], [2.02, 10.09, 9.07], [2.02, 8.08, 10.67], [0.0, 10.1, 11.5], [2.02, 8.08, 13.6], [0.0, 10.1, 14.42], [0.0, 8.08, 16.02], [2.02, 10.1, 16.02], [2.02, 8.08, 17.61], [0.0, 10.1, 18.43], [2.02, 8.08, 20.53], [-0.02, 10.09, 21.34], [-0.03, 8.07, 22.93], [-2.02, 2.03, 22.91], [2.02, 8.07, 24.4], [-0.07, 10.16, 25.29], [-1.41, 7.65, 44.64], [-0.43, 9.75, 44.34], [-0.87, 6.58, 44.42], [-2.75, 10.33, 44.16], [-3.63, 8.07, 41.99], [-2.71, 10.24, 41.74], [0.12, 8.63, 41.66], [0.65, 7.57, 41.32], [-2.58, 10.04, 39.41], [0.73, 7.37, 38.98], [-2.1, 8.99, 38.98], [-1.61, 7.94, 38.55], [-2.32, 5.47, 36.66], [-1.43, 7.65, 36.24], [-1.02, 10.88, 36.23], [-0.54, 9.84, 35.81], [-1.25, 7.37, 33.92], [-0.35, 9.55, 33.49], [-0.76, 6.32, 33.49], [-2.7, 10.12, 33.07], [-3.51, 7.75, 31.18], [-2.59, 9.93, 30.78], [0.25, 8.31, 30.77], [0.74, 7.25, 30.38], [-2.42, 9.84, 28.5], [0.66, 7.16, 28.01], [-2.06, 8.81, 27.96], [-1.7, 7.77, 27.38], [-3.83, 12.49, 44.64], [-2.86, 14.59, 44.34], [-3.29, 11.42, 44.42], [2.91, 7.1, 44.16], [2.02, 4.84, 41.99], [2.95, 7.01, 41.74], [-2.3, 13.47, 41.66], [-1.77, 12.41, 41.32], [3.07, 6.81, 39.41], [-1.69, 12.22, 38.98], [-4.52, 13.83, 38.98], [-4.03, 12.79, 38.55], [-4.74, 10.32, 36.66], [-3.85, 12.5, 36.24], [-7.49, 7.65, 36.23], [-2.96, 14.68, 35.81], [-3.67, 12.21, 33.92], [-2.78, 14.39, 33.49], [-3.18, 11.16, 33.49], [2.96, 6.88, 33.07], [2.17, 4.41, 31.13], [3.04, 6.7, 30.72], [-2.19, 13.17, 30.9], [-1.64, 12.12, 30.63], [3.1, 6.54, 28.4], [-1.49, 12.15, 28.31], [-4.27, 13.63, 28.17], [-3.61, 12.62, 27.97], [1.82, 9.26, 44.64], [-1.24, 3.29, 44.34], [2.36, 8.19, 44.42], [-3.55, 3.87, 44.16], [-0.4, 9.68, 41.99], [-3.51, 3.78, 41.74], [-0.69, 2.16, 41.66], [-0.16, 1.11, 41.32], [-3.39, 3.57, 39.41], [-0.07, 0.91, 38.98], [1.14, 10.6, 38.98], [1.62, 9.55, 38.55], [0.91, 7.09, 36.66], [1.8, 9.27, 36.24], [-1.83, 4.42, 36.23], [-1.35, 3.37, 35.81], [1.98, 8.98, 33.92], [-1.16, 3.09, 33.49], [2.47, 7.93, 33.49], [-3.5, 3.65, 33.07], [-0.24, 9.36, 31.16], [-3.34, 3.47, 30.78], [-0.47, 1.85, 30.65], [0.1, 0.87, 30.18], [-3.35, 3.45, 28.38], [-0.14, 0.59, 27.87], [1.13, 10.39, 28.13], [1.6, 9.28, 27.96], [-4.64, 6.03, 44.64], [-3.66, 8.13, 44.34], [-4.1, 4.96, 44.42], [-5.98, 8.72, 44.16], [-2.83, 14.53, 41.99], [-5.94, 8.63, 41.74], [-3.11, 7.01, 41.66], [-2.58, 5.95, 41.32], [-5.81, 8.42, 39.41], [-2.5, 5.76, 38.98], [-5.33, 7.37, 38.98], [-4.84, 6.32, 38.55], [-1.51, 11.93, 36.66], [-4.66, 6.04, 36.24], [-4.26, 9.27, 36.23], [-3.77, 8.22, 35.81], [-4.48, 5.75, 33.92], [-3.59, 7.93, 33.49], [-3.99, 4.7, 33.49], [-5.93, 8.5, 33.07], [-2.75, 14.24, 31.18], [-5.79, 8.25, 30.77], [-2.98, 6.71, 30.8], [-2.44, 5.68, 30.4], [-5.97, 8.32, 27.3], [-2.58, 5.71, 28.06], [-5.44, 7.37, 27.92], [-4.91, 6.48, 28.55], [1.02, 2.8, 44.64], [1.99, 4.9, 44.34], [-6.52, 9.81, 44.42], [-0.32, 5.49, 44.16], [-1.21, 3.22, 41.99], [-0.28, 5.4, 41.74], [-5.53, 11.86, 41.66], [-5.0, 10.8, 41.32], [-0.16, 5.19, 39.41], [-4.92, 10.6, 38.98], [0.33, 4.14, 38.98], [0.81, 3.09, 38.55], [0.1, 0.62, 36.66], [1.0, 2.81, 36.24], [1.4, 6.04, 36.23], [1.89, 4.99, 35.81], [1.17, 2.52, 33.92], [2.07, 4.7, 33.49], [-6.41, 9.55, 33.49], [-0.27, 5.27, 33.07], [-1.04, 2.83, 31.13], [-0.15, 5.05, 30.73], [-5.44, 11.44, 30.69], [-4.96, 10.39, 30.24], [-0.18, 4.94, 28.43], [-4.73, 10.52, 27.93], [0.71, 4.32, 27.83], [1.59, 3.76, 27.2]], "relaxed_positions_A": [[-2.02, 4.04, 6.56], [-4.03, 6.05, 7.45], [-4.03, 4.03, 9.07], [-2.02, 6.05, 9.07], [-2.02, 4.04, 10.67], [-4.04, 6.06, 11.5], [-2.02, 4.04, 13.6], [-4.04, 6.06, 14.42], [-4.04, 4.04, 16.02], [-2.02, 6.06, 16.02], [-2.02, 4.04, 17.61], [-4.04, 6.06, 18.43], [-2.02, 4.04, 20.53], [-4.02, 6.09, 21.35], [-4.02, 4.07, 22.88], [-1.98, 6.05, 23.0], [-2.05, 3.99, 24.45], [-3.94, 5.87, 25.51], [-2.02, 8.08, 6.56], [-4.03, 10.09, 7.45], [-4.03, 8.07, 9.07], [-2.02, 10.09, 9.07], [-2.02, 8.08, 10.67], [-4.04, 10.1, 11.5], [-2.02, 8.08, 13.6], [-4.04, 10.1, 14.42], [-4.04, 8.08, 16.02], [-2.02, 10.1, 16.02], [-2.02, 8.08, 17.61], [-4.04, 10.1, 18.43], [-2.02, 8.08, 20.53], [-4.06, 10.08, 21.39], [-4.02, 8.05, 23.05], [-2.06, 10.08, 22.92], [-1.97, 8.06, 24.69], [-3.96, 10.14, 25.43], [-2.02, 12.12, 6.56], [-4.03, 14.13, 7.45], [-4.03, 12.11, 9.07], [-2.02, 14.13, 9.07], [-2.02, 12.11, 10.67], [-4.04, 14.14, 11.5], [-2.02, 12.12, 13.6], [-4.04, 14.14, 14.42], [-4.04, 12.12, 16.02], [-6.06, 6.06, 16.02], [-2.02, 12.12, 17.61], [-4.04, 14.14, 18.43], [-2.02, 12.12, 20.53], [-4.03, 14.13, 21.39], [-4.05, 12.08, 22.92], [-5.97, 6.08, 22.95], [-2.02, 12.12, 24.39], [-4.04, 14.18, 25.2], [-6.06, 8.08, 6.56], [0.0, 2.01, 7.45], [-8.07, 8.07, 9.07], [-6.06, 10.09, 9.07], [-6.06, 8.08, 10.67], [0.0, 2.02, 11.5], [-6.06, 8.08, 13.6], [0.0, 2.02, 14.42], [0.0, 0.0, 16.02], [-6.06, 10.1, 16.02], [-6.06, 8.08, 17.61], [0.0, 2.02, 18.43], [-6.06, 8.08, 20.53], [0.03, 2.02, 21.34], [0.02, 0.05, 22.89], [-6.07, 10.09, 23.05], [-6.04, 8.07, 24.7], [-0.17, 1.89, 25.49], [-6.06, 12.12, 6.56], [0.0, 6.05, 7.45], [0.01, 4.03, 9.07], [2.02, 6.05, 9.07], [-6.06, 12.11, 10.67], [0.0, 6.06, 11.5], [2.02, 4.04, 13.6], [0.0, 6.06, 14.42], [0.0, 4.04, 16.02], [2.02, 6.06, 16.02], [2.02, 4.04, 17.61], [0.0, 6.06, 18.43], [2.02, 4.04, 20.53], [-0.0, 6.05, 21.35], [0.01, 4.01, 23.03], [1.98, 6.03, 22.89], [2.0, 4.03, 24.71], [0.12, 6.15, 25.44], [2.02, 8.08, 6.56], [0.0, 10.09, 7.45], [0.01, 8.07, 9.07], [2.02, 10.09, 9.07], [2.02, 8.08, 10.67], [0.0, 10.1, 11.5], [2.02, 8.08, 13.6], [0.0, 10.1, 14.42], [0.0, 8.08, 16.02], [2.02, 10.1, 16.02], [2.02, 8.08, 17.61], [0.0, 10.1, 18.43], [2.02, 8.08, 20.53], [-0.02, 10.09, 21.33], [-0.04, 8.06, 22.91], [-2.01, 2.03, 22.89], [2.02, 8.06, 24.36], [-0.05, 10.16, 25.27], [-1.41, 7.67, 44.62], [-0.44, 9.77, 44.31], [-0.88, 6.6, 44.39], [-2.75, 10.35, 44.13], [-3.64, 8.09, 41.96], [-2.71, 10.26, 41.71], [0.12, 8.65, 41.63], [0.64, 7.59, 41.3], [-2.59, 10.06, 39.38], [0.73, 7.39, 38.95], [-2.1, 9.01, 38.95], [-1.62, 7.96, 38.52], [-2.33, 5.49, 36.64], [-1.43, 7.67, 36.21], [-1.03, 10.9, 36.21], [-0.54, 9.85, 35.78], [-1.26, 7.39, 33.89], [-0.36, 9.57, 33.47], [-0.77, 6.34, 33.46], [-2.7, 10.13, 33.04], [-3.53, 7.78, 31.16], [-2.6, 9.95, 30.76], [0.24, 8.33, 30.76], [0.73, 7.27, 30.37], [-2.42, 9.88, 28.5], [0.64, 7.16, 27.99], [-2.08, 8.83, 27.96], [-1.74, 7.8, 27.37], [-3.84, 12.51, 44.62], [-2.86, 14.61, 44.31], [-3.3, 11.44, 44.39], [2.9, 7.12, 44.13], [2.01, 4.86, 41.96], [2.94, 7.03, 41.71], [-2.31, 13.49, 41.63], [-1.78, 12.43, 41.3], [3.06, 6.82, 39.38], [-1.7, 12.24, 38.95], [-4.53, 13.85, 38.95], [-4.04, 12.8, 38.52], [-4.75, 10.34, 36.64], [-3.86, 12.52, 36.21], [-7.49, 7.67, 36.21], [-2.97, 14.7, 35.78], [-3.68, 12.23, 33.89], [-2.78, 14.41, 33.47], [-3.19, 11.18, 33.46], [2.95, 6.9, 33.04], [2.17, 4.44, 31.11], [3.03, 6.73, 30.7], [-2.21, 13.2, 30.89], [-1.66, 12.14, 30.63], [3.09, 6.57, 28.39], [-1.5, 12.18, 28.3], [-4.28, 13.65, 28.18], [-3.62, 12.65, 28.0], [1.82, 9.28, 44.62], [-1.25, 3.31, 44.31], [2.35, 8.21, 44.39], [-3.56, 3.89, 44.13], [-0.41, 9.7, 41.96], [-3.52, 3.8, 41.71], [-0.69, 2.18, 41.63], [-0.16, 1.13, 41.3], [-3.4, 3.59, 39.38], [-0.08, 0.93, 38.95], [1.13, 10.62, 38.95], [1.61, 9.57, 38.52], [0.9, 7.1, 36.64], [1.8, 9.29, 36.21], [-1.84, 4.44, 36.21], [-1.35, 3.39, 35.78], [1.98, 9.0, 33.89], [-1.17, 3.1, 33.47], [2.46, 7.95, 33.46], [-3.51, 3.67, 33.04], [-0.25, 9.39, 31.14], [-3.34, 3.49, 30.76], [-0.48, 1.88, 30.63], [0.08, 0.89, 30.14], [-3.36, 3.46, 28.39], [-0.16, 0.61, 27.84], [1.11, 10.38, 28.16], [1.57, 9.27, 27.98], [-4.64, 6.05, 44.62], [-3.67, 8.15, 44.31], [-4.11, 4.98, 44.39], [-5.98, 8.74, 44.13], [-2.83, 14.55, 41.96], [-5.94, 8.65, 41.71], [-3.12, 7.03, 41.63], [-2.59, 5.97, 41.3], [-5.82, 8.44, 39.38], [-2.5, 5.78, 38.95], [-5.33, 7.39, 38.95], [-4.85, 6.34, 38.52], [-1.52, 11.95, 36.64], [-4.66, 6.06, 36.21], [-4.26, 9.29, 36.21], [-3.78, 8.24, 35.78], [-4.49, 5.77, 33.89], [-3.59, 7.95, 33.47], [-4.0, 4.72, 33.46], [-5.93, 8.52, 33.04], [-2.76, 14.28, 31.15], [-5.8, 8.27, 30.73], [-2.98, 6.74, 30.78], [-2.44, 5.71, 30.39], [-5.97, 8.26, 27.3], [-2.59, 5.71, 28.04], [-5.42, 7.32, 27.91], [-4.88, 6.42, 28.52], [1.01, 2.82, 44.62], [1.98, 4.92, 44.31], [-6.53, 9.83, 44.39], [-0.33, 5.51, 44.13], [-1.22, 3.24, 41.96], [-0.29, 5.42, 41.71], [-5.54, 11.88, 41.63], [-5.01, 10.82, 41.3], [-0.17, 5.21, 39.38], [-4.93, 10.62, 38.95], [0.32, 4.16, 38.95], [0.81, 3.11, 38.52], [0.1, 0.64, 36.64], [0.99, 2.82, 36.21], [1.39, 6.06, 36.21], [1.88, 5.01, 35.78], [1.17, 2.54, 33.89], [2.06, 4.72, 33.47], [-6.42, 9.57, 33.46], [-0.28, 5.29, 33.04], [-1.04, 2.85, 31.12], [-0.16, 5.07, 30.71], [-5.46, 11.46, 30.66], [-4.99, 10.41, 30.2], [-0.18, 4.96, 28.42], [-4.71, 10.54, 27.91], [0.7, 4.33, 27.82], [1.59, 3.78, 27.18]], "largest_force_eV_per_A": 0.06}, "notes_on_the_results": {"warnings": ["The joined cell has rearranged, moving an atom of N in CdCN₂ by 1.3 Å, and another search could end elsewhere."]}, "run_times": ["structure search with the learned potential PET-MAD and D3 (248 atoms): 944 s on 16 vCPUs (AMD EPYC).", "r²SCAN+rVV10 potentials and edges of a bulk crystal in our DFT code, 2 runs (4 to 6 atoms): 4 to 9 s each on 16 vCPUs (AMD EPYC, Intel Xeon).", "HSE06 band edges of a bulk crystal in our DFT code, 2 runs (4 to 6 atoms): 6 to 19 s each on 16 vCPUs (AMD EPYC, Intel Xeon).", "r²SCAN+rVV10 relaxation of a slab in our DFT code, 3 runs (108 to 248 atoms): 37 to 563 s each on 16 vCPUs (AMD EPYC, Intel Xeon).", "r²SCAN+rVV10 single point of a slab in our DFT code, 3 runs (108 to 248 atoms): 64 to 283 s each on 16 vCPUs (AMD EPYC)."]}